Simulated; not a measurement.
{"material": "P6₃mc CdS(10-10) on P4mm BaTiO₃(100)", "family": "junctions of semiconductors and insulators", "design": {"substrate": "BaTiO3", "film": "CdS", "fit": 1}, "method": "One abrupt interface between two stoichiometric slabs in vacuum, at 0 K, with the film strained to the substrate. Indices are on the axes of each space group's standard setting. Each crystal was relaxed beforehand in r²SCAN+rVV10 in VASP. The learned potential PET-MAD ranked its faces and endings, and with D3 chose the arrangement, and but for magnetic metals and some other magnets set the film's thinning and inner displacements and each slab's far face, which DFT holds as they are. r²SCAN+rVV10 in our DFT code (PAW, 480 eV, dipole correction) relaxed up to 6 Å on each side of the interface, and the same atoms of each slab alone, for up to three pairs of endings. The values are those of the pair with the highest work of separation less the cost of its two cuts, which is the potential's less what the bare slabs gain in DFT. Band edges are those of the unstrained bulk crystals in HSE06, plus any spin–orbit shift from r²SCAN in VASP, lined up by the atoms' potentials in each slab's middle, and followed to the interface along any field there.", "check_against_measurements": {"summary": "The valence offsets were compared with published measurements on 103 pairs, whatever face was measured, and the conduction offsets on 40, many of them derived from measured gaps. They were 0.91 and 0.93 eV off (root mean square). Half of the valence offsets were within 0.38 eV, but 19 missed by over 1 eV, and the worst by 3.9 eV. Sorted afterwards, those with a face that is said to be made neutral by a partly filled plane, or with a warning of a field, did no better than predicting no change, and those with a gap of over 6 eV were about 1.2 eV off. The work and the dipole are unchecked. About a fifth of the library was added after this comparison: most of its magnets, ordered alloys and semimetals, every crystal of over 24 atoms, and those with Pr, Nd or a noble gas.", "properties": {"valence offset": {"bar": "missed, with a mean error in a change of 0.92 eV, against a bar of 0.35 and 1.76 for predicting no change", "least_change_taken_as_resolved": "0.95 eV"}, "conduction offset": {"bar": "missed, with a mean error in a change of 0.70 eV, against a bar of 0.35 and 1.42 for predicting no change", "least_change_taken_as_resolved": "0.95 eV"}}}, "warnings": ["Nothing tests how far the two crystals would react in time, or whether this interface could be grown. Other faces, endings or oxygen contents can give very different values."], "substrate": {"formula": "BaTiO3", "space_group": "P4mm", "lattice_lengths_A": [3.976, 3.976, 4.038], "face": "(100)", "cells_in_the_ending": 1, "outer_planes_before_relaxing": "TiO₂, BaO at 2.0 Å", "on_the_relaxed_bare_face": "each element's outermost atom lies at a depth of 0.0 Å for O, 0.1 Å for Ti and 1.9 Å for Ba", "hse06_gap_eV": 3.28, "r2scan_rvv10_gap_without_spin_orbit_coupling_eV": 2.21, "spin_orbit_coupling_included": true, "bare_ionisation_energy_eV": 7.45, "bare_electron_affinity_eV": 4.17}, "film": {"formula": "CdS", "space_group": "P6_3mc", "lattice_lengths_A": [4.149, 4.149, 6.761], "face": "(10-10)", "cells_in_the_ending": 1, "outer_planes_before_relaxing": "CdS, CdS at 1.2 Å", "on_the_relaxed_bare_face": "each element's outermost atom lies at a depth of 0.0 Å for S and 0.8 Å for Cd", "note": "The lattice lengths are the unstrained crystal's, and the bare levels the strained film's.", "hse06_gap_eV": 2.19, "r2scan_rvv10_gap_without_spin_orbit_coupling_eV": 1.59, "spin_orbit_coupling_included": true, "bare_ionisation_energy_eV": 6.75, "bare_electron_affinity_eV": 4.56}, "fit": "3 cells of CdS(10-10) on 5 of BaTiO₃(100), with [1-210] along [001], in 80.3 Å² and 197 atoms; the film is strained by −2.0% and −2.7% in the plane and +2.8% along its normal", "values": {"valence_offset_eV": 1.55, "conduction_offset_eV": 0.45, "work_of_separation_J_per_m2": 0.72, "shortest_distance_across_A": 2.22, "interface_dipole_eV": 0.85, "alignment": "staggered (type II), with the lower conduction edge in BaTiO₃ and the higher valence edge in CdS"}, "standard_errors": {}, "definitions": {"valence_offset_eV": "The film's valence edge less the substrate's.", "conduction_offset_eV": "The film's conduction edge less the substrate's.", "work_of_separation_J_per_m2": "The energy to part the interface into two relaxed slabs, with the film still strained.", "shortest_distance_across_A": "The shortest distance between an atom of the substrate and one of the film.", "interface_dipole_eV": "How far joining raises the film's levels against the substrate's, from where a common vacuum level puts them."}, "search": ["the learned potential PET-MAD, with D3's dispersion, relaxed 32 placings of 2 pairs of endings, and has a work of separation of 0.75 J/m² for this one", "BaTiO₃ ends, before relaxing and in one cell of its face, in TiO₂, BaO at 2.0 Å", "CdS ends, before relaxing and in one cell of its face, in CdS, CdS at 1.2 Å"], "other_endings": ["in the same DFT with BaTiO₃ ending in BaO, TiO₂ at 2.0 Å, which ranks 0.12 J/m² behind: valence offset −0.32 eV, conduction offset −1.42 eV, dipole +2.60 eV and work of separation 0.60 J/m², with a bare ionisation energy of 3.83 eV for BaTiO₃ and Cd–O nearest across (its joined cell's furthest atom, of Cd, moved 0.97 Å)"], "bonding": "shortest distance across 2.22 Å (Cd–O, the film's atom first); contacts within 1.17 times their covalent radii and 0.7 Å of both atoms' shortest: Cd–O 3.7 per nm² at 2.22–2.34 Å, S–Ti 3.7 per nm² at 2.51–2.64 Å", "structure": {"cell_A": [[0.0, 4.038, 0.0], [-19.881, 0.0, 0.0], [0.0, 0.0, 53.76]], "symbols": "Ba O Ti O O Ba O Ti O O Ba O Ti O O Ba O Ti O O Ba O Ti O O Ba O Ti O O Ba O Ti O O Ba O Ti O O Ba O Ti O O Ba O Ti O O Ba O Ti O O Ba O Ti O O Ba O Ti O O Ba O Ti O O Ba O Ti O O Ba O Ti O O Ba O Ti O O Ba O Ti O O Ba O Ti O O Ba O Ti O O Ba O Ti O O Ba O Ti O O Ba O Ti O O Ba O Ti O O Ba O Ti O O Cd S Cd S Cd S Cd S Cd S Cd S Cd S Cd S Cd S Cd S Cd S Cd S Cd S Cd S Cd S Cd S Cd S Cd S Cd S Cd S Cd S Cd S Cd S Cd S Cd S Cd S Cd S Cd S Cd S Cd S Cd S Cd S Cd S Cd S Cd S Cd S", "substrate_atoms": 125, "positions_from_the_learned_potential_A": [[-15.9, 0.02, 6.91], [-13.92, 1.97, 6.86], [-13.9, 2.07, 8.76], [-13.92, 3.97, 8.77], [-15.91, 1.98, 8.77], [-15.9, 0.01, 10.81], [-13.92, 1.97, 10.8], [-13.92, 2.09, 12.77], [-13.92, 3.95, 12.77], [-15.9, 1.97, 12.77], [-15.9, 0.01, 14.76], [-13.92, 1.97, 14.76], [-13.92, 2.09, 16.75], [-13.92, 3.95, 16.75], [-15.9, 1.97, 16.75], [-15.9, 0.01, 18.74], [-13.92, 1.97, 18.74], [-13.97, 2.11, 20.65], [-13.89, 3.96, 20.71], [-15.83, 1.98, 20.74], [-15.92, 0.03, 22.72], [-13.83, 2.04, 22.69], [-13.9, 2.17, 24.5], [-13.87, 4.04, 24.83], [-15.71, 1.98, 24.59], [-11.92, 0.02, 6.91], [-9.95, 1.97, 6.86], [-9.92, 2.07, 8.76], [-9.94, 3.97, 8.77], [-11.94, 1.98, 8.77], [-11.92, 0.01, 10.81], [-9.94, 1.97, 10.8], [-9.94, 2.09, 12.77], [-9.94, 3.95, 12.77], [-11.93, 1.97, 12.77], [-11.93, 0.01, 14.76], [-9.94, 1.97, 14.76], [-9.94, 2.09, 16.75], [-9.94, 3.95, 16.75], [-11.93, 1.97, 16.75], [-11.93, 0.01, 18.74], [-9.94, 1.97, 18.74], [-9.99, 2.09, 20.73], [-9.92, 3.94, 20.72], [-11.88, 1.97, 20.71], [-11.89, 0.04, 22.72], [-9.89, 1.95, 22.71], [-10.08, 2.1, 24.73], [-9.94, 3.86, 24.67], [-11.91, 1.98, 24.64], [-7.94, 0.02, 6.91], [-5.97, 1.97, 6.86], [-5.95, 2.07, 8.76], [-5.97, 3.97, 8.77], [-7.96, 1.98, 8.77], [-7.95, 0.01, 10.81], [-5.97, 1.97, 10.8], [-5.96, 2.09, 12.77], [-5.96, 3.95, 12.77], [-7.95, 1.97, 12.77], [-7.95, 0.01, 14.76], [-5.96, 1.97, 14.76], [-5.96, 2.09, 16.75], [-5.96, 3.95, 16.75], [-7.95, 1.97, 16.75], [-7.95, 0.01, 18.74], [-5.96, 1.97, 18.74], [-6.05, 2.1, 20.66], [-5.97, 3.95, 20.7], [-7.92, 1.97, 20.69], [-8.02, 0.02, 22.78], [-6.06, 1.99, 22.67], [-6.01, 2.15, 24.51], [-5.94, 3.93, 24.66], [-7.84, 1.89, 24.89], [-3.97, 0.02, 6.91], [-2.0, 1.97, 6.86], [-1.97, 2.07, 8.76], [-1.99, 3.97, 8.77], [-3.98, 1.98, 8.77], [-3.97, 0.01, 10.81], [-1.99, 1.97, 10.8], [-1.99, 2.09, 12.77], [-1.99, 3.95, 12.77], [-3.98, 1.97, 12.77], [-3.98, 0.01, 14.76], [-1.99, 1.97, 14.76], [-1.99, 2.09, 16.75], [-1.99, 3.95, 16.75], [-3.98, 1.97, 16.75], [-3.98, 0.01, 18.74], [-1.99, 1.97, 18.74], [-2.03, 2.09, 20.76], [-1.96, 3.92, 20.75], [-3.94, 1.97, 20.74], [-4.01, 0.01, 22.68], [-1.94, 1.92, 22.74], [-2.28, 2.08, 24.72], [-2.05, 3.84, 24.72], [-4.06, 1.97, 24.48], [-19.87, 0.02, 6.91], [-17.9, 1.97, 6.86], [-17.88, 2.07, 8.76], [-17.89, 3.97, 8.77], [-0.01, 1.98, 8.77], [-19.88, 0.01, 10.81], [-17.9, 1.97, 10.8], [-17.89, 2.09, 12.77], [-17.89, 3.95, 12.77], [0.0, 1.97, 12.77], [0.0, 0.01, 14.76], [-17.89, 1.97, 14.76], [-17.89, 2.09, 16.75], [-17.89, 3.95, 16.75], [0.0, 1.97, 16.75], [0.0, 0.01, 18.74], [-17.89, 1.97, 18.74], [-17.98, 2.09, 20.75], [-17.88, 3.93, 20.75], [-19.83, 1.95, 20.75], [-0.02, 4.01, 22.91], [-17.87, 1.93, 22.75], [-17.82, 2.08, 24.72], [-17.75, 3.84, 24.7], [-19.69, 1.86, 24.96], [-4.65, 1.46, 46.07], [-0.27, 1.46, 46.9], [-0.87, 3.48, 45.55], [-3.43, 3.48, 45.33], [-4.23, 3.48, 42.92], [-0.12, 3.48, 43.07], [-0.84, 1.46, 41.74], [-3.37, 1.46, 41.7], [-4.16, 1.46, 39.3], [-0.06, 1.47, 39.33], [-0.84, 3.48, 38.04], [-3.37, 3.48, 38.01], [-4.16, 3.48, 35.61], [-0.06, 3.49, 35.64], [-0.84, 1.46, 34.35], [-3.37, 1.46, 34.32], [-4.16, 1.46, 31.92], [-0.06, 1.47, 31.95], [-0.99, 3.49, 30.76], [-3.47, 3.49, 30.6], [-3.93, 3.65, 28.05], [-19.88, 3.39, 28.47], [-0.24, 1.33, 27.05], [-2.81, 1.63, 27.13], [-17.9, 1.46, 46.07], [-13.52, 1.46, 46.9], [-14.13, 3.48, 45.55], [-16.68, 3.48, 45.33], [-17.48, 3.48, 42.92], [-13.37, 3.48, 43.07], [-14.1, 1.46, 41.74], [-16.63, 1.46, 41.7], [-17.41, 1.46, 39.3], [-13.32, 1.47, 39.33], [-14.1, 3.48, 38.04], [-16.63, 3.48, 38.01], [-17.41, 3.48, 35.61], [-13.32, 3.49, 35.64], [-14.1, 1.46, 34.35], [-16.63, 1.46, 34.32], [-17.41, 1.46, 31.92], [-13.32, 1.47, 31.95], [-13.95, 3.49, 30.58], [-16.47, 3.49, 30.82], [-17.43, 3.56, 28.57], [-13.47, 2.8, 28.17], [-14.68, 0.54, 26.96], [-16.95, 1.54, 27.16], [-11.28, 1.46, 46.07], [-6.9, 1.46, 46.9], [-7.5, 3.48, 45.55], [-10.06, 3.48, 45.33], [-10.85, 3.48, 42.92], [-6.75, 3.48, 43.07], [-7.47, 1.46, 41.74], [-10.0, 1.46, 41.7], [-10.78, 1.46, 39.3], [-6.69, 1.47, 39.33], [-7.47, 3.48, 38.04], [-10.0, 3.48, 38.01], [-10.78, 3.48, 35.61], [-6.69, 3.49, 35.64], [-7.47, 1.46, 34.35], [-10.0, 1.46, 34.32], [-10.78, 1.46, 31.92], [-6.69, 1.47, 31.95], [-7.42, 3.48, 30.57], [-10.0, 3.5, 30.6], [-11.04, 3.58, 28.27], [-6.49, 3.37, 28.15], [-7.63, 1.28, 27.12], [-10.08, 1.56, 27.18]], "relaxed_positions_A": [[-15.9, 0.02, 6.91], [-13.92, 1.97, 6.86], [-13.9, 2.07, 8.76], [-13.92, 3.97, 8.77], [-15.91, 1.98, 8.77], [-15.9, 0.01, 10.81], [-13.92, 1.97, 10.8], [-13.92, 2.09, 12.77], [-13.92, 3.95, 12.77], [-15.9, 1.97, 12.77], [-15.9, 0.01, 14.76], [-13.92, 1.97, 14.76], [-13.92, 2.09, 16.75], [-13.92, 3.95, 16.75], [-15.9, 1.97, 16.75], [-15.9, 0.01, 18.74], [-13.92, 1.97, 18.74], [-13.96, 2.12, 20.66], [-13.89, 3.96, 20.71], [-15.84, 1.97, 20.74], [-15.93, 0.02, 22.74], [-13.84, 2.05, 22.7], [-13.91, 2.16, 24.51], [-13.89, 4.05, 24.84], [-15.73, 1.99, 24.58], [-11.92, 0.02, 6.91], [-9.95, 1.97, 6.86], [-9.92, 2.07, 8.76], [-9.94, 3.97, 8.77], [-11.94, 1.98, 8.77], [-11.92, 0.01, 10.81], [-9.94, 1.97, 10.8], [-9.94, 2.09, 12.77], [-9.94, 3.95, 12.77], [-11.93, 1.97, 12.77], [-11.93, 0.01, 14.76], [-9.94, 1.97, 14.76], [-9.94, 2.09, 16.75], [-9.94, 3.95, 16.75], [-11.93, 1.97, 16.75], [-11.93, 0.01, 18.74], [-9.94, 1.97, 18.74], [-9.98, 2.1, 20.73], [-9.93, 3.94, 20.72], [-11.89, 1.98, 20.71], [-11.89, 0.04, 22.73], [-9.9, 1.95, 22.71], [-10.08, 2.1, 24.73], [-9.93, 3.86, 24.66], [-11.92, 1.99, 24.64], [-7.94, 0.02, 6.91], [-5.97, 1.97, 6.86], [-5.95, 2.07, 8.76], [-5.97, 3.97, 8.77], [-7.96, 1.98, 8.77], [-7.95, 0.01, 10.81], [-5.97, 1.97, 10.8], [-5.96, 2.09, 12.77], [-5.96, 3.95, 12.77], [-7.95, 1.97, 12.77], [-7.95, 0.01, 14.76], [-5.96, 1.97, 14.76], [-5.96, 2.09, 16.75], [-5.96, 3.95, 16.75], [-7.95, 1.97, 16.75], [-7.95, 0.01, 18.74], [-5.96, 1.97, 18.74], [-6.04, 2.11, 20.67], [-5.97, 3.95, 20.7], [-7.93, 1.97, 20.69], [-8.02, 0.02, 22.79], [-6.06, 2.0, 22.68], [-6.0, 2.15, 24.51], [-5.93, 3.94, 24.66], [-7.84, 1.9, 24.88], [-3.97, 0.02, 6.91], [-2.0, 1.97, 6.86], [-1.97, 2.07, 8.76], [-1.99, 3.97, 8.77], [-3.98, 1.98, 8.77], [-3.97, 0.01, 10.81], [-1.99, 1.97, 10.8], [-1.99, 2.09, 12.77], [-1.99, 3.95, 12.77], [-3.98, 1.97, 12.77], [-3.98, 0.01, 14.76], [-1.99, 1.97, 14.76], [-1.99, 2.09, 16.75], [-1.99, 3.95, 16.75], [-3.98, 1.97, 16.75], [-3.98, 0.01, 18.74], [-1.99, 1.97, 18.74], [-2.02, 2.09, 20.76], [-1.96, 3.93, 20.74], [-3.95, 1.97, 20.74], [-4.0, 0.02, 22.68], [-1.94, 1.92, 22.73], [-2.26, 2.09, 24.71], [-2.03, 3.85, 24.71], [-4.04, 1.98, 24.47], [-19.87, 0.02, 6.91], [-17.9, 1.97, 6.86], [-17.88, 2.07, 8.76], [-17.89, 3.97, 8.77], [-0.01, 1.98, 8.77], [-19.88, 0.01, 10.81], [-17.9, 1.97, 10.8], [-17.89, 2.09, 12.77], [-17.89, 3.95, 12.77], [0.0, 1.97, 12.77], [0.0, 0.01, 14.76], [-17.89, 1.97, 14.76], [-17.89, 2.09, 16.75], [-17.89, 3.95, 16.75], [0.0, 1.97, 16.75], [0.0, 0.01, 18.74], [-17.89, 1.97, 18.74], [-17.97, 2.09, 20.75], [-17.88, 3.93, 20.75], [-19.84, 1.95, 20.75], [-0.02, 4.02, 22.9], [-17.88, 1.93, 22.75], [-17.84, 2.08, 24.72], [-17.78, 3.84, 24.69], [-19.72, 1.87, 24.95], [-4.64, 1.44, 46.09], [-0.26, 1.44, 46.91], [-0.87, 3.46, 45.57], [-3.42, 3.46, 45.35], [-4.22, 3.46, 42.93], [-0.11, 3.46, 43.08], [-0.84, 1.44, 41.75], [-3.36, 1.44, 41.72], [-4.15, 1.43, 39.32], [-0.05, 1.45, 39.35], [-0.84, 3.46, 38.06], [-3.36, 3.46, 38.03], [-4.15, 3.45, 35.62], [-0.05, 3.47, 35.66], [-0.84, 1.44, 34.36], [-3.36, 1.44, 34.33], [-4.15, 1.43, 31.93], [-0.05, 1.45, 31.96], [-0.98, 3.47, 30.78], [-3.46, 3.47, 30.61], [-3.93, 3.64, 28.07], [-19.88, 3.36, 28.48], [-0.26, 1.29, 27.05], [-2.81, 1.62, 27.12], [-17.9, 1.44, 46.09], [-13.52, 1.44, 46.91], [-14.12, 3.46, 45.57], [-16.68, 3.46, 45.35], [-17.47, 3.46, 42.93], [-13.37, 3.46, 43.08], [-14.09, 1.44, 41.75], [-16.62, 1.44, 41.72], [-17.4, 1.43, 39.32], [-13.31, 1.45, 39.35], [-14.09, 3.46, 38.06], [-16.62, 3.46, 38.03], [-17.4, 3.45, 35.62], [-13.31, 3.47, 35.66], [-14.09, 1.44, 34.36], [-16.62, 1.44, 34.33], [-17.4, 1.43, 31.93], [-13.31, 1.45, 31.96], [-13.95, 3.46, 30.6], [-16.46, 3.47, 30.83], [-17.42, 3.53, 28.58], [-13.48, 2.76, 28.17], [-14.68, 0.52, 26.98], [-16.96, 1.53, 27.14], [-11.27, 1.44, 46.09], [-6.89, 1.44, 46.91], [-7.49, 3.46, 45.57], [-10.05, 3.46, 45.35], [-10.85, 3.46, 42.93], [-6.74, 3.46, 43.08], [-7.46, 1.44, 41.75], [-9.99, 1.44, 41.72], [-10.78, 1.43, 39.32], [-6.68, 1.45, 39.35], [-7.46, 3.46, 38.06], [-9.99, 3.46, 38.03], [-10.78, 3.45, 35.62], [-6.68, 3.47, 35.66], [-7.46, 1.44, 34.36], [-9.99, 1.44, 34.33], [-10.78, 1.43, 31.93], [-6.68, 1.45, 31.96], [-7.41, 3.46, 30.58], [-9.99, 3.47, 30.61], [-11.04, 3.58, 28.27], [-6.5, 3.32, 28.15], [-7.63, 1.22, 27.07], [-10.08, 1.56, 27.17]], "largest_force_eV_per_A": 0.074}, "run_times": ["structure search with the learned potential PET-MAD and D3 (197 atoms): 383 s on 16 vCPUs (Intel Xeon).", "r²SCAN+rVV10 potentials and edges of a bulk crystal in our DFT code, 2 runs (4 to 5 atoms): 5 to 7 s each on 16 vCPUs (Intel Xeon).", "HSE06 band edges of a bulk crystal in our DFT code, 2 runs (4 to 5 atoms): 14 to 23 s each on 16 vCPUs (Intel Xeon).", "r²SCAN+rVV10 relaxation of a slab in our DFT code, 5 runs (72 to 197 atoms): 57 to 3,132 s each on 16 vCPUs (AMD EPYC, Intel Xeon).", "r²SCAN+rVV10 single point of a slab in our DFT code, 5 runs (72 to 197 atoms): 56 to 759 s each on 16 vCPUs (AMD EPYC)."]}